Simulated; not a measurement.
{"material": "amorphous Ge₃₈Se₃₈.₄Te₂₃.₆", "family": "chalcogenide glasses", "design": {"Ge": 38, "As": 0, "Sb": 0, "Si": 0, "Ga": 0, "chalcogens": {"Se": 62, "Te": 38}}, "nominal_atomic_percent": {"Ge": 38, "Se": 38.44, "Te": 23.56}, "method": "One small cell of this glass, which a learned potential quenched from the melt. r²SCAN-D3 in the DFT code relaxed the atoms without spin, in a cell whose volume the potential had set, and HSE06 was run on the result. A gap lies between a cell's highest filled and lowest empty levels at Γ. The gap without tail states leaves about four orbitals per hundred atoms out of each band. The formation energy is from the elements' crystals, with no correction. The quench is many orders of magnitude faster than any real melt's, and the glass has no hydrogen or pores, so a deposited film may be denser or lighter. This composition may crystallise or unmix when it is really melted. In tests r²SCAN-D3 lowered the potential's resting cells by 20 to 75 meV/atom, so the potential's structures are approximate.", "check_against_measurements": "None of these values has been checked against measurements.", "atoms_in_the_cell": {"Ge": 31, "Se": 31, "Te": 19}, "shows_crystalline_order": false, "formation_energy_ev_per_atom": -0.094, "r2scan_gap_ev": 0.742, "r2scan_gap_without_tail_states_ev": 1.12, "hse06_gap_ev": 1.056, "hse06_gap_without_tail_states_ev": 1.507, "relaxation": {"converged": true, "steps": 26, "energy_change_ev": -2.182, "largest_force_left_ev_per_angstrom": 0.056}, "structure_from_the_learned_potential": {"cubic_cell_side_angstrom": 13.624, "positions_angstrom": {"Ge": [[2.341, 11.286, 1.912], [11.835, 1.629, 7.805], [4.572, 4.112, 7.667], [12.859, 11.567, 1.137], [12.131, 5.716, 6.983], [4.788, 11.08, 8.126], [6.522, 11.49, 11.313], [0.181, 4.937, 12.151], [7.737, 7.641, 11.231], [2.453, 12.008, 6.068], [6.195, 3.058, 2.409], [13.103, 11.272, 8.319], [12.511, 4.456, 2.446], [9.354, 3.669, 4.924], [9.71, 10.813, 3.164], [5.077, 10.18, 4.738], [2.109, 3.915, 1.573], [1.618, 7.155, 1.356], [6.48, 1.5, 5.952], [1.339, 3.695, 7.362], [2.035, 6.361, 9.194], [12.817, 2.836, 10.776], [5.569, 1.27, 10.157], [9.169, 0.474, 10.644], [6.997, 0.494, 13.217], [7.882, 8.812, 1.669], [12.508, 9.553, 5.59], [8.947, 5.395, 1.23], [9.446, 7.479, 5.183], [5.485, 7.174, 9.135], [12.314, 12.229, 11.244]], "Se": [[0.493, 1.637, 9.084], [0.803, 11.812, 10.218], [1.467, 6.22, 6.892], [13.049, 8.943, 7.931], [7.384, 10.993, 2.539], [3.148, 4.244, 9.635], [7.068, 13.06, 9.346], [6.701, 3.783, 4.671], [6.451, 11.424, 6.348], [7.422, 2.282, 11.686], [3.117, 9.731, 6.43], [5.316, 6.262, 6.964], [10.258, 8.953, 1.704], [6.6, 4.631, 0.737], [4.971, 13.109, 12.544], [11.975, 10.488, 12.824], [7.205, 8.85, 9.218], [10.945, 3.382, 9.347], [8.592, 12.43, 12.54], [10.081, 3.397, 2.297], [13.622, 6.608, 10.384], [3.256, 2.977, 6.061], [6.763, 8.68, 13.158], [1.155, 12.888, 0.617], [6.547, 2.847, 8.146], [3.859, 10.101, 0.527], [1.635, 5.522, 3.26], [6.434, 5.698, 10.758], [3.433, 8.149, 9.879], [0.101, 2.71, 1.151], [3.492, 13.184, 7.822]], "Te": [[7.37, 7.052, 3.571], [9.764, 10.131, 5.79], [3.775, 2.099, 2.287], [3.771, 12.517, 3.799], [7.539, 0.859, 2.097], [12.511, 6.359, 0.459], [10.274, 7.29, 11.303], [9.171, 1.152, 5.821], [11.099, 12.909, 2.515], [9.276, 5.76, 7.149], [13.501, 12.52, 6.017], [12.697, 3.29, 5.737], [0.376, 9.704, 2.683], [11.982, 6.96, 4.499], [2.741, 5.276, 13.04], [10.001, 4.768, 12.334], [4.158, 8.155, 2.121], [11.788, 0.926, 12.38], [10.679, 11.835, 9.207]]}}, "structure_relaxed_by_dft": {"cubic_cell_side_angstrom": 13.624, "positions_angstrom": {"Ge": [[2.327, 11.419, 1.751], [11.937, 1.655, 7.918], [4.797, 4.181, 7.334], [12.828, 11.451, 1.171], [12.244, 5.782, 7.151], [4.753, 11.274, 8.239], [6.108, 11.495, 11.185], [0.018, 4.751, 12.04], [7.849, 7.65, 11.33], [1.926, 12.013, 6.186], [6.387, 3.086, 2.297], [12.821, 11.314, 8.577], [12.629, 4.393, 2.747], [9.602, 3.528, 4.836], [9.9, 10.874, 3.278], [4.212, 10.273, 4.83], [2.181, 3.644, 1.599], [1.915, 6.857, 0.623], [6.629, 1.302, 5.608], [1.564, 3.639, 7.104], [2.255, 6.208, 9.06], [12.333, 2.862, 10.924], [5.419, 1.306, 9.698], [9.152, 0.824, 10.598], [6.746, 0.421, 13.071], [8.165, 8.762, 1.829], [12.676, 9.748, 5.569], [9.278, 5.491, 1.302], [9.666, 7.634, 5.421], [5.614, 7.239, 9.153], [11.949, 12.329, 11.446]], "Se": [[0.279, 1.873, 9.526], [0.469, 11.945, 10.48], [1.696, 6.185, 6.783], [13.023, 9.065, 7.937], [7.668, 11.02, 2.504], [3.592, 4.203, 9.43], [6.662, 12.836, 9.038], [6.915, 3.627, 4.565], [6.084, 10.673, 6.12], [7.135, 2.214, 11.497], [2.325, 9.638, 6.184], [5.573, 6.412, 6.919], [10.558, 8.901, 2.03], [6.773, 4.934, 0.975], [4.639, 13.204, 12.513], [11.467, 10.641, 13.02], [7.217, 8.992, 9.403], [10.546, 3.258, 9.397], [8.263, 12.368, 12.316], [10.311, 3.385, 2.289], [0.159, 6.331, 10.249], [3.544, 3.289, 5.553], [6.87, 8.442, 13.433], [1.018, 12.832, 0.376], [6.664, 2.712, 7.859], [4.415, 10.601, 0.966], [2.351, 5.663, 2.787], [6.511, 5.753, 10.777], [3.486, 8.093, 9.792], [0.164, 2.445, 1.732], [3.27, 13.225, 7.635]], "Te": [[7.67, 7.106, 3.834], [9.849, 10.3, 5.858], [4.069, 1.95, 1.984], [3.299, 12.647, 3.927], [7.662, 0.86, 1.82], [12.827, 6.208, 0.442], [10.381, 7.327, 11.664], [9.335, 0.889, 5.482], [11.433, 12.924, 2.83], [9.439, 6.1, 7.423], [13.082, 12.823, 6.395], [12.704, 3.273, 5.777], [0.668, 9.52, 2.288], [12.124, 7.066, 4.701], [2.544, 4.411, 12.716], [9.776, 4.74, 12.368], [4.29, 8.717, 2.7], [11.201, 1.074, 12.586], [10.397, 11.712, 9.448]]}}, "run_times": ["a learned potential's quench at 0.5 K/ps in LAMMPS, 4 melts to a run, 4 runs (399 to 401 atoms): 5,169 to 6,499 s each on 4 vCPUs (AMD EPYC, Intel Xeon).", "a learned potential's quench of 6 small cells in LAMMPS (81 atoms): 322 s on 4 vCPUs (AMD EPYC).", "r²SCAN-D3 relaxation, 6 runs (80 to 81 atoms): 120 to 263 s each on 16 vCPUs (AMD EPYC, Intel Xeon).", "r²SCAN-D3 single point, 6 runs (80 to 81 atoms): 12 to 32 s each on 16 vCPUs (AMD EPYC, Intel Xeon).", "HSE06 single point, 6 runs (80 to 81 atoms): 36 to 75 s each on 16 vCPUs (AMD EPYC, Intel Xeon)."]}